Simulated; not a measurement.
{"reaction": "MoH2Cp2 + Al(CH3)3 → MoH2(CH3)Cp + Al(CH3)2Cp", "what": "Exchange of ligands in the gas: Cp on Mo changes places with CH3 on the Al of Al(CH3)3.", "abbreviations": {"Cp": "cyclopentadienyl, C5H5"}, "about": "One reaction of two uncharged molecules in the gas. The first is a precursor for atomic layer or chemical vapour deposition, a fragment of one or the product of its earlier exchanges, and the other a co-reactant, etchant, by-product or radical that it may meet. Such reactions run where doses overlap, and are only analogues of those on a surface. The reaction was listed by rule, so the same pair may react faster in another way, and its molecules may never have been made. Each is taken as a monomer, though some, such as BH3 and many of Al's, dimerise. Formulas show which atoms are joined, and no multiple bonds.", "method": {"program": "PySCF 2.15.1, in Gaussian basis sets with density fitting. Elements beyond Kr have scalar-relativistic core potentials, and lighter ones no relativity.", "search": "The learned potential OrbMol-v2 searched each molecule's shapes, conformers and spins. It sought the path from random guesses with the bonds half made, and by drawing the free molecules together, and followed each saddle down on both sides. Isomers of one complex are taken to interconvert freely.", "structures": "The lowest few forms of each molecule and the lowest path's saddles were relaxed in ωB97X-D3(BJ), in def2-TZVP with def2-SVP on C and H. So were that path's intermediates, and the reactants' complex and the deepest one where the potential binds them by over 34 kJ/mol, in one whole spin. That functional also gave the harmonic vibrations (by finite differences), the dipoles, the Mayer bond orders and the Hirshfeld charges, whose free atoms are spherical, spin-restricted Hartree–Fock ones.", "energies": "Single points on those structures in def2-TZVPD, with no counterpoise correction. ωB97M-V is the main method, and each molecule has the spin that is lowest in it. Open shells are unrestricted, and so is a singlet saddle, pair's complex or molecule with a partly filled d shell, where ωB97X-D3(BJ) finds that lower. Those states were tested for stability only in that functional, from which the others start. The d⁰ molecules of Cr, Ru and Os were tested too, unless a doubt says otherwise, but are taken as open shells only where all four functionals prefer that by 8 kJ/mol or more, since exact exchange favours it. Other singlet molecules are restricted and untested. r²SCAN has no exact exchange, and usually puts barriers too low. Spin–orbit coupling is left out, but for the levels of free O, OH and halogen atoms, which are from separate first-order PBE0 runs in our DFT code.", "thermal_terms": "Ideal gases at 1 bar, of rigid rotors with unscaled harmonic vibrations, each in one conformer. The entropy of modes under about 100 cm⁻¹ is damped by Grimme's formula. All the methods share these terms."}, "known_errors": ["Against measurements on small molecules, ωB97M-V missed three of our five marks. Its reaction enthalpies are off by 7 kJ/mol on average (8%) in 27 cases with no transition metal, which passed, and by 20 (24%) in 14 with one, which missed. Its 16 rates of abstraction are off threefold on average, which passed. Its 12 other rates are off twentyfold, and their changes between like cases by 106%, which missed. The worst are its only two of transition metals: Ti(NMe2)4 with NH3 is ten million times too slow, for no known reason, and Fe(CO)4 with H2, which changes spin, 20,000 times too fast. Its 20 activation energies are off by 7 kJ/mol (42%), which missed. In that order CCSD(T), which lacks that Ti case, is off by 6%, 16%, elevenfold, eightfold and 21%. Four more cases have no calculated rate. Nearly all the rates are of silanes and germanes, and none is of Mo, W, Ru, Rh or Ir, nor of an exchange between centres, a silylation, an addition to an oxo or a transfer of O.", "In 47 random cases with a rate, most of them small, a separate search from other random starts gave one over ten times higher in 1 (2%), by 300,000 times, and over ten times lower in 2.", "DFT refines only the potential's lowest saddle for a stage, unless that fails. "], "molecules": {"MoH2Cp2": {"spin": "singlet", "reacting_bonds": ["Mo–C 2.22 Å, order 0.54; summed over that group's 5 donor atoms, 2.41"], "charges_e": ["Mo +0.35"], "dipole_D": 1.38, "symmetry_number": 2}, "Al(CH3)3": {"spin": "singlet", "reacting_bonds": ["Al–C 1.96 Å, order 1.05"], "dipole_D": 0.01, "symmetry_number": 6}, "MoH2(CH3)Cp": {"spin": "singlet", "other_spins_over_it_kJ_mol": {"triplet": {"ωB97M-V": 25.5, "PW6B95-D3(BJ)": 37.0, "PBE0-D3(BJ)": 27.9, "r²SCAN-D4": 24.5}}, "reacting_bonds": ["Mo–C 2.08 Å, order 1.01"], "charges_e": ["Mo +0.46"], "dipole_D": 2.56, "symmetry_number": 1}, "Al(CH3)2Cp": {"spin": "singlet", "reacting_bonds": ["Al–C 2.26 Å, order 0.42; summed over that group's 5 donor atoms, 1.88"], "charges_e": ["Al +0.50"], "dipole_D": 0.93, "symmetry_number": 1}}, "reaction_enthalpy_at_298_K_kJ_mol": {"ωB97M-V": 237.8, "PW6B95-D3(BJ)": 237.4, "PBE0-D3(BJ)": 240.4, "r²SCAN-D4": 230.1, "range": "10.3 kJ/mol, 4% of their mean size", "signs": "agree"}, "of_which_zero_point_kJ_mol": -9.7, "reaction_entropy_at_298_K_J_mol_K": 40.2, "ωB97M-V_reaction_free_energy_at_1_bar_kJ_mol": {"100 °C": 222.6, "200 °C": 218.2, "300 °C": 213.5, "400 °C": 208.8}, "paths": [{"whole_spin": "singlet", "tries": 264, "path": "The lowest found, which DFT didn't confirm whole, so it has no rate. A lower one may exist.", "stages": [{"no_saddle_in_DFT": "The potential has one between the reactants' complex and an intermediate with both the old and the new bonds. DFT converged one from it, but its descents didn't reach those minima.", "electronic_energy_of_the_potentials_saddle_over_the_free_reactants_kJ_mol": {"ωB97M-V": 207.9, "PW6B95-D3(BJ)": 197.9, "PBE0-D3(BJ)": 203.0, "r²SCAN-D4": 197.1, "range": "10.8 kJ/mol, 5% of their mean size", "signs": "agree"}}, {"no_barrier": "On the potential the free products can fall together into an intermediate with both the old and the new bonds with no barrier. ωB97X-D3(BJ) single points at 18 places on that approach, from +11 to -87 kJ/mol over those molecules in their lowest spins, show none over 4 kJ/mol, though one between two of them wouldn't show, and that functional and basis tend to bind more than ωB97M-V does."}], "lowest_complexes_found": [{"what": "the reactants' complex", "enthalpy_over_the_free_reactants_at_298_K_kJ_mol": {"ωB97M-V": -71.5, "PW6B95-D3(BJ)": -78.2, "PBE0-D3(BJ)": -74.1, "r²SCAN-D4": -69.7, "range": "8.5 kJ/mol, 12% of their mean size", "signs": "agree"}, "entropy_at_298_K_J_mol_K": -186.3, "parting": ["Mo–C 2.23 Å, order 0.57; summed over that group's 5 donor atoms, 2.53", "Al–C 1.98 Å, order 1.03"], "forming": ["Mo–C 4.04 Å, order 0.00", "Al–C 3.38 Å, order 0.00"], "other_bonds_between_the_two": ["Mo–Al 3.05 Å, order 0.31", "H–Al 1.96 Å, order 0.17"], "charge_on_the_first_reactants_atoms_e": 0.37}, {"what": "an intermediate with both the old and the new bonds", "enthalpy_over_the_free_reactants_at_298_K_kJ_mol": {"ωB97M-V": 169.5, "PW6B95-D3(BJ)": 158.4, "PBE0-D3(BJ)": 157.3, "r²SCAN-D4": 150.2, "range": "19.3 kJ/mol, 12% of their mean size", "signs": "agree"}, "entropy_at_298_K_J_mol_K": -173.5, "parting": ["Mo–C 2.41 Å, order 0.46; summed over that group's 5 donor atoms, 0.85", "Al–C 2.09 Å, order 0.61"], "forming": ["Mo–C 2.30 Å, order 0.58", "Al–C 2.18 Å, order 0.51; summed over that group's 5 donor atoms, 0.76"], "other_bonds_between_the_two": ["Mo–Al 2.92 Å, order 0.20"], "charge_on_the_first_reactants_atoms_e": 0.14}]}], "run_times": ["search over shapes, conformers and spins, with the learned potential OrbMol-v2, 4 runs (13 to 23 atoms): 26 to 127 s each on 4 vCPUs (AMD EPYC, Intel Xeon).", "ωB97X-D3(BJ) relaxations and vibrations, and single points in four functionals, in PySCF, 3 runs (17 to 23 atoms): 802 to 2,501 s each on 8 vCPUs (AMD EPYC).", "ωB97X-D3(BJ) relaxations and vibrations, and single points in four functionals, in PySCF (13 atoms): 320 s on 4 vCPUs (AMD EPYC).", "search for a reaction's path, with the learned potential OrbMol-v2, 2 runs (36 atoms): 2,340 to 4,351 s each on 16 vCPUs (AMD EPYC).", "ωB97X-D3(BJ) saddle search and vibrations, and single points in four functionals, in PySCF (36 atoms): 15,216 s on 16 vCPUs (AMD EPYC).", "ωB97X-D3(BJ) single points along a path, in PySCF (36 atoms): 1,617 s on 16 vCPUs (AMD EPYC).", "ωB97X-D3(BJ) relaxation of a complex, its vibrations, and single points in four functionals, in PySCF, 2 runs (36 atoms): 6,345 to 7,031 s each on 16 vCPUs (AMD EPYC, Intel Xeon)."]}